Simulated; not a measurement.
{"material": "Pnma SrGd₂O₄(100) on P4₃2₁2 Y₂Ge₂O₇(100)", "family": "junctions of semiconductors and insulators", "design": {"substrate": "Y2Ge2O7", "film": "SrGd2O4", "fit": 1}, "method": "One abrupt interface between two stoichiometric slabs in vacuum, at 0 K, with the film strained to the substrate. Indices are on the axes of each space group's standard setting. Each crystal was relaxed beforehand in r²SCAN+rVV10 in VASP. The learned potential PET-MAD ranked its faces and endings, and with D3 chose the arrangement, and but for magnetic metals and some other magnets set the film's thinning and inner displacements and each slab's far face, which DFT holds as they are. r²SCAN+rVV10 in our DFT code (PAW, 480 eV, dipole correction) relaxed up to 6 Å on each side of the interface, and the same atoms of each slab alone, for up to three pairs of endings. The values are those of the pair with the highest work of separation less the cost of its two cuts, which is the potential's less what the bare slabs gain in DFT. Band edges are those of the unstrained bulk crystals in HSE06, plus any spin–orbit shift from r²SCAN in VASP, lined up by the atoms' potentials in each slab's middle, and followed to the interface along any field there.", "check_against_measurements": {"summary": "The valence offsets were compared with published measurements on 103 pairs, whatever face was measured, and the conduction offsets on 40, many of them derived from measured gaps. They were 0.91 and 0.93 eV off (root mean square). Half of the valence offsets were within 0.38 eV, but 19 missed by over 1 eV, and the worst by 3.9 eV. Sorted afterwards, those with a face that is said to be made neutral by a partly filled plane, or with a warning of a field, did no better than predicting no change, and those with a gap of over 6 eV were about 1.2 eV off. The work and the dipole are unchecked. About a fifth of the library was added after this comparison: most of its magnets, ordered alloys and semimetals, every crystal of over 24 atoms, and those with Pr, Nd or a noble gas.", "properties": {"valence offset": {"bar": "missed, with a mean error in a change of 0.92 eV, against a bar of 0.35 and 1.76 for predicting no change", "least_change_taken_as_resolved": "0.95 eV"}, "conduction offset": {"bar": "missed, with a mean error in a change of 0.70 eV, against a bar of 0.35 and 1.42 for predicting no change", "least_change_taken_as_resolved": "0.95 eV"}}}, "known_limit": "Where our DFT code holds a lanthanide's 4f shell in the core, it uses pslibrary's PAW files with an added f projector. That projector was set by agreement with VASP, so a repeat in VASP isn't wholly independent.", "warnings": ["The 4f electrons of Gd are held in the core, as for a trivalent atom, by pslibrary's PAW files with an added f projector that was set by agreement with VASP.", "Only those faces of Y₂Ge₂O₇ that have small cells were tried, so it may have one of lower energy.", "Only those faces of SrGd₂O₄ that have small cells were tried, so it may have one of lower energy.", "Nothing tests how far the two crystals would react in time, or whether this interface could be grown. Other faces, endings or oxygen contents can give very different values."], "caution": "Some of these results are doubtful; see the notes after them.", "substrate": {"formula": "Y2Ge2O7", "space_group": "P4_32_12", "lattice_lengths_A": [6.799, 6.799, 12.379], "face": "(100)", "cells_in_the_ending": 1, "outer_planes_before_relaxing": "O₂, O at 1.0 Å, Y₂GeO at 1.3 Å, GeO₂ at 1.8 Å (the cut goes through a plane of Y₂GeO₄, and leaves it partly filled, with O₂)", "on_the_relaxed_bare_face": "each element's outermost atom lies at a depth of 0.0 Å for O, 0.8 Å for Ge and 0.9 Å for Y", "hse06_gap_eV": 5.83, "r2scan_rvv10_gap_without_spin_orbit_coupling_eV": 4.65, "spin_orbit_coupling_included": true, "bare_ionisation_energy_eV": 9.44, "bare_electron_affinity_eV": 3.61}, "film": {"formula": "SrGd2O4", "space_group": "Pnma", "lattice_lengths_A": [10.054, 3.45, 11.98], "face": "(100)", "cells_in_the_ending": 1, "outer_planes_before_relaxing": "Sr, O at 0.4 Å, O at 1.2 Å, Gd₂O at 1.7 Å (the cut goes through a plane of Sr₂, and leaves it partly filled, with Sr)", "on_the_relaxed_bare_face": "each element's outermost atom lies at a depth of 0.0 Å for Sr, 0.2 Å for O and 1.4 Å for Gd", "note": "The lattice lengths are the unstrained crystal's, and the bare levels the strained film's.", "hse06_gap_eV": 5.09, "r2scan_rvv10_gap_without_spin_orbit_coupling_eV": 4.07, "spin_orbit_coupling_included": true, "bare_ionisation_energy_eV": 4.97, "bare_electron_affinity_eV": -0.12}, "fit": "2 cells of SrGd₂O₄(100) on 1 of Y₂Ge₂O₇(100), with [010] along [010], in 84.2 Å² and 244 atoms; the film is strained by +3.3% and −1.5% in the plane and +0.2% along its normal", "values": {"valence_offset_eV": 2.3, "conduction_offset_eV": 1.56, "work_of_separation_J_per_m2": 1.34, "shortest_distance_across_A": 2.18, "interface_dipole_eV": -2.17, "alignment": "staggered (type II), with the lower conduction edge in Y₂Ge₂O₇ and the higher valence edge in SrGd₂O₄"}, "standard_errors": {}, "definitions": {"valence_offset_eV": "The film's valence edge less the substrate's.", "conduction_offset_eV": "The film's conduction edge less the substrate's.", "work_of_separation_J_per_m2": "The energy to part the interface into two relaxed slabs, with the film still strained.", "shortest_distance_across_A": "The shortest distance between an atom of the substrate and one of the film.", "interface_dipole_eV": "How far joining raises the film's levels against the substrate's, from where a common vacuum level puts them."}, "search": ["the learned potential PET-MAD, with D3's dispersion, relaxed 32 placings, and has a work of separation of 1.43 J/m² for this one", "Y₂Ge₂O₇ ends, before relaxing and in one cell of its face, in O₂, O at 1.0 Å, Y₂GeO at 1.3 Å, GeO₂ at 1.8 Å (the cut goes through a plane of Y₂GeO₄, and leaves it partly filled, with O₂)", "SrGd₂O₄ ends, before relaxing and in one cell of its face, in Sr, O at 0.4 Å, O at 1.2 Å, Gd₂O at 1.7 Å (the cut goes through a plane of Sr₂, and leaves it partly filled, with Sr)", "the potential has no spin, and was given Y in place of Gd"], "other_endings": [], "bonding": "shortest distance across 2.18 Å (O–Y, the film's atom first); contacts within 1.17 times their covalent radii and 0.7 Å of both atoms' shortest: O–Y 2.4 per nm² at 2.18 Å, Gd–O 2.4 per nm² at 2.36–2.68 Å, Sr–O 2.4 per nm² at 2.40–2.42 Å, Sr–Y 1.2 per nm² at 3.89 Å", "structure": {"cell_A": [[6.799, 0.0, 0.0], [0.0, 12.379, 0.0], [0.0, 0.0, 56.0]], "symbols": "O O O Ge Y O Y Ge O O O O O O Ge Y O Y Ge O O O O O O Ge Y O Y Ge O O O O O O Ge Y O Y Ge O O O O O O Ge Y O Y Ge O O O O O O Ge Y O Y Ge O O O O O O Ge Y O Y Ge O O O O O O Ge Y O Y Ge O O O O O O Ge Y O Y Ge O O O O O O Ge Y O Y Ge O O O O O O Ge Y O Y Ge O O O O O O Ge Y O Y Ge O O O Sr O O Gd Gd O O O O Gd Gd O O Sr Sr O O Gd Gd O O O O Gd Gd O O Sr Sr O O Gd Gd O O O O Gd Gd O O Sr Sr O O Gd Gd O O O O Gd Gd O O Sr Sr O O Gd Gd O O O O Gd Gd O O Sr Sr O O Gd Gd O O O O Gd Gd O O Sr Sr O O Gd Gd O O O O Gd Gd O O Sr Sr O O Gd Gd O O O O Gd Gd O O Sr", "substrate_atoms": 132, "positions_from_the_learned_potential_A": [[4.09, 4.24, 7.44], [2.82, 0.35, 7.62], [1.65, 2.84, 8.68], [2.63, 4.26, 8.39], [5.72, 5.0, 8.65], [1.22, 5.36, 8.12], [1.79, 6.93, 9.58], [2.46, 1.24, 8.96], [3.62, 7.75, 9.08], [6.21, 6.94, 9.51], [2.72, 10.57, 9.59], [3.44, 5.03, 9.84], [1.2, 0.71, 10.23], [3.7, 1.74, 10.17], [4.83, 7.75, 10.29], [5.86, 1.57, 10.62], [5.51, 11.83, 10.37], [0.82, 10.84, 10.63], [4.06, 10.84, 10.61], [6.21, 4.0, 10.63], [1.14, 8.63, 10.93], [5.12, 9.38, 10.91], [1.32, 6.15, 11.74], [4.41, 6.82, 11.77], [3.15, 11.5, 12.02], [0.57, 4.5, 11.96], [4.11, 4.57, 11.98], [2.06, 3.62, 12.08], [2.44, 1.35, 12.16], [1.04, 7.81, 12.43], [0.23, 1.57, 12.56], [4.52, 2.22, 12.62], [0.52, 10.81, 12.82], [6.2, 4.62, 13.21], [2.3, 8.4, 13.49], [6.59, 7.75, 13.59], [5.76, 1.62, 13.74], [4.4, 7.61, 13.91], [4.65, 9.84, 14.04], [2.55, 10.7, 14.07], [6.12, 10.76, 14.11], [3.83, 5.31, 14.16], [2.43, 0.55, 14.32], [5.46, 0.0, 14.41], [2.06, 3.09, 15.12], [5.83, 2.54, 15.21], [0.43, 10.16, 15.37], [2.72, 4.71, 15.43], [5.95, 4.77, 15.46], [1.25, 5.64, 15.49], [1.0, 7.87, 15.62], [2.36, 1.48, 15.79], [3.19, 7.72, 15.94], [5.7, 7.07, 16.04], [2.87, 10.85, 16.25], [3.93, 4.66, 16.68], [1.1, 0.88, 16.89], [3.61, 1.53, 16.99], [4.44, 7.67, 17.14], [5.8, 1.68, 17.31], [5.55, 11.83, 17.44], [0.85, 10.96, 17.47], [4.08, 10.9, 17.51], [6.37, 3.98, 17.56], [0.97, 8.73, 17.72], [4.74, 9.28, 17.81], [1.34, 6.19, 18.52], [4.37, 6.74, 18.61], [2.97, 11.5, 18.77], [0.68, 4.57, 18.83], [4.24, 4.51, 18.86], [2.15, 3.65, 18.89], [2.4, 1.42, 19.02], [1.04, 7.81, 19.19], [0.21, 1.56, 19.34], [4.5, 2.21, 19.44], [0.53, 10.82, 19.65], [6.27, 4.63, 20.08], [2.3, 8.4, 20.29], [6.59, 7.75, 20.39], [5.76, 1.62, 20.54], [4.4, 7.61, 20.71], [4.65, 9.84, 20.84], [2.55, 10.7, 20.87], [6.12, 10.76, 20.9], [3.83, 5.31, 20.96], [2.43, 0.55, 21.12], [5.46, 0.0, 21.21], [2.06, 3.09, 21.92], [5.83, 2.54, 22.01], [0.43, 10.16, 22.17], [2.72, 4.71, 22.23], [5.95, 4.77, 22.26], [1.25, 5.64, 22.29], [1.0, 7.87, 22.42], [2.36, 1.48, 22.59], [3.19, 7.68, 22.76], [5.7, 7.06, 22.89], [2.82, 10.79, 23.18], [3.93, 4.58, 23.46], [1.13, 0.84, 23.67], [3.59, 1.59, 23.8], [4.42, 7.64, 23.97], [5.82, 1.57, 24.02], [5.44, 11.74, 24.31], [0.76, 10.85, 24.45], [3.96, 10.83, 24.48], [6.48, 3.9, 24.37], [1.0, 8.64, 24.56], [4.62, 9.2, 24.82], [1.49, 6.12, 25.47], [4.35, 6.63, 25.4], [2.83, 11.49, 25.74], [0.65, 4.6, 25.72], [4.26, 4.45, 25.55], [2.1, 3.63, 26.14], [2.4, 1.36, 25.68], [1.15, 7.79, 26.1], [0.22, 1.17, 25.96], [4.52, 2.25, 26.16], [0.36, 10.51, 26.63], [6.09, 4.7, 26.81], [2.48, 8.47, 27.05], [6.67, 7.71, 27.19], [5.79, 1.49, 27.17], [4.61, 7.82, 27.32], [4.67, 9.91, 28.06], [2.34, 10.37, 28.15], [6.04, 10.99, 27.91], [4.94, 0.04, 27.67], [6.57, 2.24, 28.46], [0.5, 11.61, 28.96], [1.22, 10.82, 48.56], [2.91, 0.16, 48.33], [2.91, 9.03, 47.7], [1.21, 1.23, 47.12], [1.21, 7.49, 47.0], [1.21, 3.41, 47.01], [2.91, 6.26, 46.43], [1.21, 11.4, 46.15], [2.91, 1.58, 45.59], [2.91, 10.16, 45.54], [2.91, 3.98, 45.78], [1.21, 8.54, 45.13], [1.21, 4.78, 44.24], [2.91, 6.79, 43.87], [1.21, 0.78, 43.85], [2.91, 10.86, 43.46], [2.91, 2.35, 42.67], [1.21, 10.12, 42.18], [1.21, 3.92, 42.14], [1.21, 7.81, 42.15], [2.91, 5.2, 41.44], [1.21, 12.28, 41.31], [2.91, 9.67, 40.59], [2.91, 1.18, 40.62], [2.91, 7.36, 40.57], [1.21, 2.75, 40.08], [1.21, 6.65, 39.23], [1.21, 10.53, 38.82], [2.91, 4.35, 38.89], [2.91, 0.46, 38.48], [2.91, 8.94, 37.63], [1.21, 1.17, 37.14], [1.21, 7.37, 37.1], [1.21, 3.48, 37.12], [2.91, 6.09, 36.4], [1.21, 11.38, 36.28], [2.91, 1.62, 35.56], [2.91, 10.1, 35.58], [2.91, 3.93, 35.54], [1.21, 8.54, 35.05], [1.21, 4.73, 34.3], [2.91, 6.98, 33.87], [1.23, 0.7, 33.84], [2.91, 10.88, 33.41], [2.96, 2.39, 32.75], [1.14, 10.26, 31.88], [1.2, 4.03, 32.21], [1.2, 7.88, 32.1], [2.95, 5.29, 31.63], [1.29, 0.14, 31.46], [2.72, 9.7, 30.26], [2.97, 1.39, 30.83], [2.82, 7.36, 30.63], [1.39, 2.93, 30.28], [1.21, 6.3, 29.52], [2.82, 4.5, 29.16], [4.62, 10.82, 48.56], [6.31, 0.16, 48.33], [6.31, 9.03, 47.7], [4.61, 1.23, 47.12], [4.61, 7.49, 47.0], [4.61, 3.41, 47.01], [6.31, 6.26, 46.43], [4.61, 11.4, 46.15], [6.31, 1.58, 45.59], [6.31, 10.16, 45.54], [6.31, 3.98, 45.78], [4.61, 8.54, 45.13], [4.61, 4.78, 44.24], [6.31, 6.79, 43.87], [4.61, 0.78, 43.85], [6.31, 10.86, 43.46], [6.31, 2.35, 42.67], [4.61, 10.12, 42.18], [4.61, 3.92, 42.14], [4.61, 7.81, 42.15], [6.31, 5.2, 41.44], [4.61, 12.28, 41.31], [6.31, 9.67, 40.59], [6.31, 1.18, 40.62], [6.31, 7.36, 40.57], [4.61, 2.75, 40.08], [4.61, 6.65, 39.23], [4.61, 10.53, 38.82], [6.31, 4.35, 38.89], [6.31, 0.46, 38.48], [6.31, 8.94, 37.63], [4.61, 1.17, 37.14], [4.61, 7.37, 37.1], [4.61, 3.48, 37.12], [6.31, 6.09, 36.4], [4.61, 11.38, 36.28], [6.31, 1.62, 35.56], [6.31, 10.1, 35.58], [6.31, 3.93, 35.54], [4.61, 8.54, 35.05], [4.61, 4.73, 34.31], [6.29, 6.98, 33.86], [4.67, 0.64, 33.81], [6.25, 10.9, 33.42], [6.33, 2.39, 32.58], [4.58, 10.21, 31.86], [4.63, 3.96, 32.23], [4.52, 7.88, 32.05], [6.27, 5.33, 31.68], [4.67, 0.05, 31.24], [6.27, 9.58, 30.66], [6.43, 1.23, 30.52], [6.31, 7.41, 30.6], [4.48, 2.97, 30.17], [4.49, 6.58, 29.13], [6.29, 4.52, 29.19]], "relaxed_positions_A": [[4.09, 4.24, 7.44], [2.82, 0.35, 7.62], [1.65, 2.84, 8.68], [2.63, 4.26, 8.39], [5.72, 5.0, 8.65], [1.22, 5.36, 8.12], [1.79, 6.93, 9.58], [2.46, 1.24, 8.96], [3.62, 7.75, 9.08], [6.21, 6.94, 9.51], [2.72, 10.57, 9.59], [3.44, 5.03, 9.84], [1.2, 0.71, 10.23], [3.7, 1.74, 10.17], [4.83, 7.75, 10.29], [5.86, 1.57, 10.62], [5.51, 11.83, 10.37], [0.82, 10.84, 10.63], [4.06, 10.84, 10.61], [6.21, 4.0, 10.63], [1.14, 8.63, 10.93], [5.12, 9.38, 10.91], [1.32, 6.15, 11.74], [4.41, 6.82, 11.77], [3.15, 11.5, 12.02], [0.57, 4.5, 11.96], [4.11, 4.57, 11.98], [2.06, 3.62, 12.08], [2.44, 1.35, 12.16], [1.04, 7.81, 12.43], [0.23, 1.57, 12.56], [4.52, 2.22, 12.62], [0.52, 10.81, 12.82], [6.2, 4.62, 13.21], [2.3, 8.4, 13.49], [6.59, 7.75, 13.59], [5.76, 1.62, 13.74], [4.4, 7.61, 13.91], [4.65, 9.84, 14.04], [2.55, 10.7, 14.07], [6.12, 10.76, 14.11], [3.83, 5.31, 14.16], [2.43, 0.55, 14.32], [5.46, 0.0, 14.41], [2.06, 3.09, 15.12], [5.83, 2.54, 15.21], [0.43, 10.16, 15.37], [2.72, 4.71, 15.43], [5.95, 4.77, 15.46], [1.25, 5.64, 15.49], [1.0, 7.87, 15.62], [2.36, 1.48, 15.79], [3.19, 7.72, 15.94], [5.7, 7.07, 16.04], [2.87, 10.85, 16.25], [3.93, 4.66, 16.68], [1.1, 0.88, 16.89], [3.61, 1.53, 16.99], [4.44, 7.67, 17.14], [5.8, 1.68, 17.31], [5.55, 11.83, 17.44], [0.85, 10.96, 17.47], [4.08, 10.9, 17.51], [6.37, 3.98, 17.56], [0.97, 8.73, 17.72], [4.74, 9.28, 17.81], [1.34, 6.19, 18.52], [4.37, 6.74, 18.61], [2.97, 11.5, 18.77], [0.68, 4.57, 18.83], [4.24, 4.51, 18.86], [2.15, 3.65, 18.89], [2.4, 1.42, 19.02], [1.04, 7.81, 19.19], [0.21, 1.56, 19.34], [4.5, 2.21, 19.44], [0.53, 10.82, 19.65], [6.27, 4.63, 20.08], [2.3, 8.4, 20.29], [6.59, 7.75, 20.39], [5.76, 1.62, 20.54], [4.4, 7.61, 20.71], [4.65, 9.84, 20.84], [2.55, 10.7, 20.87], [6.12, 10.76, 20.9], [3.83, 5.31, 20.96], [2.43, 0.55, 21.12], [5.46, 0.0, 21.21], [2.06, 3.09, 21.92], [5.83, 2.54, 22.01], [0.43, 10.16, 22.17], [2.72, 4.71, 22.23], [5.95, 4.77, 22.26], [1.25, 5.64, 22.29], [1.0, 7.87, 22.42], [2.36, 1.48, 22.59], [3.19, 7.68, 22.73], [5.69, 7.06, 22.85], [2.82, 10.77, 23.13], [3.94, 4.58, 23.46], [1.12, 0.84, 23.65], [3.59, 1.59, 23.8], [4.42, 7.64, 23.96], [5.81, 1.57, 24.04], [5.44, 11.74, 24.26], [0.75, 10.85, 24.47], [3.96, 10.83, 24.44], [6.49, 3.91, 24.35], [1.0, 8.64, 24.54], [4.64, 9.21, 24.78], [1.5, 6.11, 25.45], [4.35, 6.64, 25.37], [2.83, 11.49, 25.68], [0.63, 4.6, 25.72], [4.23, 4.45, 25.56], [2.08, 3.61, 26.11], [2.4, 1.34, 25.69], [1.16, 7.79, 26.08], [0.21, 1.11, 25.93], [4.53, 2.24, 26.13], [0.33, 10.49, 26.62], [6.07, 4.7, 26.8], [2.49, 8.48, 27.0], [6.67, 7.69, 27.16], [5.8, 1.49, 27.16], [4.62, 7.81, 27.32], [4.66, 9.9, 28.05], [2.35, 10.35, 28.2], [6.04, 10.99, 27.93], [4.94, 0.05, 27.71], [6.62, 2.26, 28.4], [0.54, 11.65, 28.93], [1.23, 10.81, 48.63], [2.93, 0.15, 48.4], [2.92, 9.02, 47.77], [1.22, 1.22, 47.2], [1.22, 7.48, 47.07], [1.22, 3.4, 47.08], [2.92, 6.25, 46.5], [1.23, 11.39, 46.22], [2.93, 1.57, 45.67], [2.92, 10.15, 45.61], [2.92, 3.97, 45.85], [1.22, 8.53, 45.2], [1.22, 4.78, 44.31], [2.92, 6.78, 43.94], [1.23, 0.77, 43.92], [2.92, 10.85, 43.54], [2.92, 2.34, 42.74], [1.22, 10.11, 42.25], [1.22, 3.91, 42.21], [1.22, 7.8, 42.23], [2.92, 5.19, 41.51], [1.22, 12.27, 41.39], [2.92, 9.66, 40.67], [2.92, 1.17, 40.69], [2.92, 7.35, 40.64], [1.22, 2.74, 40.16], [1.23, 6.64, 39.3], [1.22, 10.52, 38.89], [2.92, 4.34, 38.97], [2.92, 0.45, 38.55], [2.92, 8.93, 37.7], [1.22, 1.16, 37.21], [1.22, 7.36, 37.17], [1.22, 3.47, 37.19], [2.92, 6.08, 36.47], [1.22, 11.37, 36.35], [2.92, 1.61, 35.63], [2.92, 10.1, 35.65], [2.92, 3.92, 35.61], [1.22, 8.53, 35.12], [1.23, 4.78, 34.34], [2.92, 6.96, 33.95], [1.24, 0.68, 33.9], [2.92, 10.92, 33.46], [2.97, 2.35, 32.78], [1.15, 10.26, 31.95], [1.21, 4.01, 32.25], [1.21, 7.87, 32.13], [2.97, 5.27, 31.61], [1.28, 0.12, 31.5], [2.73, 9.69, 30.24], [2.98, 1.35, 30.84], [2.84, 7.36, 30.64], [1.4, 2.93, 30.27], [1.23, 6.29, 29.48], [2.85, 4.49, 29.2], [4.63, 10.81, 48.63], [6.33, 0.15, 48.4], [6.32, 9.02, 47.77], [4.62, 1.22, 47.2], [4.62, 7.48, 47.07], [4.62, 3.4, 47.08], [6.32, 6.25, 46.5], [4.63, 11.39, 46.22], [6.33, 1.57, 45.67], [6.32, 10.15, 45.61], [6.32, 3.97, 45.85], [4.62, 8.53, 45.2], [4.62, 4.78, 44.31], [6.32, 6.78, 43.94], [4.62, 0.77, 43.92], [6.32, 10.85, 43.54], [6.32, 2.34, 42.74], [4.62, 10.11, 42.25], [4.62, 3.91, 42.21], [4.62, 7.8, 42.23], [6.32, 5.19, 41.51], [4.62, 12.27, 41.39], [6.32, 9.66, 40.67], [6.32, 1.17, 40.69], [6.32, 7.35, 40.64], [4.62, 2.74, 40.16], [4.62, 6.64, 39.3], [4.62, 10.52, 38.89], [6.32, 4.34, 38.97], [6.32, 0.45, 38.55], [6.32, 8.93, 37.7], [4.62, 1.16, 37.21], [4.62, 7.36, 37.17], [4.62, 3.47, 37.19], [6.32, 6.08, 36.47], [4.62, 11.37, 36.35], [6.32, 1.61, 35.63], [6.32, 10.1, 35.65], [6.32, 3.92, 35.61], [4.62, 8.53, 35.12], [4.62, 4.78, 34.33], [6.31, 6.96, 33.93], [4.67, 0.62, 33.88], [6.26, 10.9, 33.44], [6.35, 2.36, 32.61], [4.59, 10.21, 31.94], [4.65, 3.95, 32.27], [4.55, 7.86, 32.09], [6.29, 5.32, 31.67], [4.69, 0.03, 31.27], [6.28, 9.6, 30.63], [6.43, 1.22, 30.51], [6.33, 7.4, 30.6], [4.52, 2.94, 30.17], [4.51, 6.56, 29.1], [6.32, 4.51, 29.2]], "largest_force_eV_per_A": 0.006}, "notes_on_the_results": {"warnings": ["Alone, the slab of Y₂Ge₂O₇ has states deep in its gap, as a face that isn't fully reconstructed does. Its bare levels, the dipole and the work may therefore be far from a real surface's, and so may the line-up where the crystals hardly bond.", "In the slab of SrGd₂O₄, the elements' potentials have shifted from the bulk's by amounts that differ by 0.30 eV, and their mean places its edges.", "SrGd₂O₄'s bare levels, and so the dipole, are those of its partly filled plane, and may be far from a real surface's. So may the line-up, where the crystals hardly bond.", "The joined cell has rearranged, moving an atom of O in Y₂Ge₂O₇ by 1.5 Å, and another search could end elsewhere.", "Alone, the slab of Y₂Ge₂O₇ has rearranged, moving an atom of Y by 1.5 Å. Its bare levels are that slab's, and the work is measured against it."]}, "run_times": ["structure search with the learned potential PET-MAD and D3 (244 atoms): 927 s on 16 vCPUs (AMD EPYC).", "r²SCAN+rVV10 potentials and edges of a bulk crystal in our DFT code (44 atoms): 14 s on 16 vCPUs (AMD EPYC).", "HSE06 band edges of a bulk crystal in our DFT code (44 atoms): 17 s on 60 vCPUs (AMD EPYC).", "r²SCAN+rVV10 potentials and edges of a bulk crystal in our DFT code (28 atoms): 7 s on 16 vCPUs (AMD EPYC).", "HSE06 band edges of a bulk crystal in our DFT code (28 atoms): 85 s on 60 vCPUs (AMD EPYC).", "r²SCAN+rVV10 relaxation of a slab in our DFT code, 3 runs (112 to 244 atoms): 926 to 8,988 s each on 16 vCPUs (AMD EPYC, Intel Xeon).", "r²SCAN+rVV10 single point of a slab in our DFT code, 2 runs (112 to 244 atoms): 285 to 5,809 s each on 16 vCPUs (Intel Xeon).", "r²SCAN+rVV10 relaxation of a slab in our DFT code (132 atoms): 387 s on 16 vCPUs (AMD EPYC).", "r²SCAN+rVV10 single point of a slab in our DFT code (132 atoms): 88 s on 16 vCPUs (AMD EPYC)."]}